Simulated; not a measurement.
{"property": "ideal hydrostatic tensile strength", "host": "PtAl2", "host_structure": "fluorite-type", "load": "hydrostatic tension", "series": ["Ideal strengths of fluorite-type PtAl2", "The ideal strength of crystals in hydrostatic tension"], "definition": "The crystal is expanded, with its atoms relaxed and its shape set so that the stress is the same in every direction. The strain is the mean linear one. The x axis is along [1 0 0]. The ideal strength is the first peak of the true stress against the engineering strain, along a path that keeps the cell's periodicity and the symmetry that the load leaves. It is an upper bound for a crystal with no defects, and real ones usually fail far below it.", "method": "r²SCAN, PBEsol and RPBE each relaxed the crystal and followed its own path, in VASP 6.6.1 (a patched build), in a cell of 3 atoms with 2,744 k-points and Methfessel–Paxton smearing of 0.2 eV. All values are from plane waves to 600 eV and the PAW datasets Pt_sv_GW and Al. Stresses were corrected for the basis's Pulay stress. An optimiser of ours relaxed whatever the load's symmetry leaves free, until what was left should change the stress by about 1% or 0.02 GPa, though a point, even the peak, can be some 6% high where the crystal is about to give way. A fall of under 2% or 0.12 GPa isn't counted as a peak. The peak is the highest calculated point, so its strain can be off by half a step, and its stress can be about 2% low. The runs had no spin, and at the highest stress a start from parallel moments found no lower state. r²SCAN's path was tested near its highest stress, and further back if it was unstable there. The test took the phonons by finite displacements (Phonopy), at the 8 wavevectors of a supercell of 24 atoms with 125 k-points, and long waves in every direction from the elastic constants under that stress. It misses instabilities at other wavevectors, and any that has healed by that strain. Wavevectors are in the conventional cell's reciprocal vectors. There is no spin–orbit coupling, zero-point motion or temperature.", "known_errors": "Values of this sort haven't been checked against measurements. In a sample of cases, a finer k-mesh with less smearing moved most peaks by under 1%, but several metals' by up to 7%. Where a curve pauses, the mesh can also decide whether that pause counts as the first peak, and so change the value severalfold. Single points in a second code, our DFT code, on the same structures gave most peak stresses within 2%, and all over 1 GPa within 6%. A metal's first slope is less certain than its peak. ", "peak_stress_GPa": {"r2SCAN": 22.3, "PBEsol": 21.6, "RPBE": 18.6}, "agreement": "The methods span 3.7 GPa, or 18% of their mean size.", "strain_at_the_peak_percent": {"r2SCAN": 14.0, "PBEsol": 14.0, "RPBE": 14.0}, "how_the_path_ends": {"r2SCAN, PBEsol and RPBE": "The stress passes through a smooth peak."}, "earlier_instability": "In r²SCAN the path becomes unstable at about 10.3% strain and 21.3 GPa, which is 95% of its highest stress, by a soft phonon at q = (0.5, 0.5, -0.5). Beyond that the crystal would leave this path. It may fail there, or turn into a less symmetric form that carries more, which wasn't followed.", "peak_stress_over_three_times_the_bulk_modulus_r2SCAN": 0.052, "unstrained_crystal": {"space_group": "Fm-3m (225)", "conventional_cell_to_which_the_indices_refer": {"r2SCAN": {"a_ang": 5.899}, "PBEsol": {"a_ang": 5.896}, "RPBE": {"a_ang": 5.977}}, "three_times_the_bulk_modulus_from_the_elastic_constants_r2SCAN_GPa": 427, "the_same_from_a_parabola_through_the_path's_first_three_points_r2SCAN_GPa": 426, "structure_r2SCAN": {"cell_ang": [[0.0, 2.949, 2.949], [2.949, 0.0, 2.949], [2.949, 2.949, 0.0]], "atoms_ang": ["Pt 0.000 0.000 0.000", "Al 1.475 1.475 1.475", "Al 4.424 4.424 4.424"]}}, "path_r2SCAN": {"columns": ["strain_percent", "stress_GPa", "energy_meV_per_atom", "volume_change_percent", "the_Pt–Al_bond_that_stretches_most_ang"], "rows": ["0.0 | 0.0 | 0.0 | 0.0 | 2.554", "0.8 | 3.23 | 4.3 | 2.4 | 2.575", "2.0 | 7.42 | 25.7 | 6.1 | 2.605", "4.0 | 12.9 | 95.9 | 12.5 | 2.657", "6.0 | 16.8 | 201.8 | 19.1 | 2.708", "8.0 | 19.5 | 335.7 | 26.0 | 2.759", "10.0 | 21.2 | 491.0 | 33.1 | 2.81", "12.0 | 22.1 | 662.1 | 40.5 | 2.861", "14.0 | 22.3 | 844.0 | 48.2 | 2.912", "16.0 | 22.1 | 1032.3 | 56.1 | 2.963", "18.0 | 21.4 | 1223.0 | 64.3 | 3.014"]}, "tests_of_stability_r2SCAN": {"columns": ["strain_percent", "lowest_phonon", "stiffness_of_the_softest_long_wave_GPa"], "rows": ["8.0 | 1.44 THz at q = (0.5, 0.5, -0.5) | 25.9", "10.0 | 0.61 THz at q = (0.5, 0.5, -0.5) | 23.6", "12.0 | 1.59i THz at q = (0.5, 0.5, -0.5) | 19.0"]}, "path_PBEsol_strain_percent_and_stress_GPa": "0.0 -0.01; 0.8 3.16; 2.0 7.22; 4.0 12.5; 6.0 16.3; 8.0 18.9; 10.0 20.5; 12.0 21.4; 14.0 21.6; 16.0 21.3; 18.0 20.4", "path_RPBE_strain_percent_and_stress_GPa": "0.0 0.01; 0.8 2.8; 2.0 6.42; 4.0 11.1; 6.0 14.4; 8.0 16.6; 10.0 18.0; 12.0 18.6; 14.0 18.6; 16.0 18.1", "at_the_highest_stress_r2SCAN": {"space_group": "Fm-3m (225)", "stresses_xx_yy_zz_yz_xz_xy_GPa_tension_positive": [22.3, 22.3, 22.3, 0.0, 0.0, 0.0], "bonds_in_the_cell_with_their_lengths_unstrained_and_here_ang": ["8 Pt–Al: 2.55 to 2.91", "6 Al–Al: 2.95 to 3.36"], "structure": {"cell_ang": [[0.0, 3.362, 3.362], [3.362, 0.0, 3.362], [3.362, 3.362, 0.0]], "atoms_ang": ["Pt 0.000 0.000 0.000", "Al 1.681 1.681 1.681", "Al 5.044 5.044 5.044"]}}, "run_times": ["r²SCAN relaxation of the crystal, in VASP (3 atoms): 270 s on 16 vCPUs (AMD EPYC).", "r²SCAN relaxations along the path, in VASP (3 atoms): 523 s on 16 vCPUs (AMD EPYC).", "r²SCAN single point at the peak, and a trial of moments, in VASP (3 atoms): 111 s on 16 vCPUs (AMD EPYC).", "r²SCAN phonons and stiffness of the unstrained crystal, in VASP (24 atoms): 1,418 s on 32 vCPUs (AMD EPYC).", "r²SCAN phonons and stiffness of the strained crystal, in VASP, 3 runs (24 atoms): 850 to 1,117 s each on 32 vCPUs (AMD EPYC, Intel Xeon).", "PBEsol relaxation of the crystal, in VASP (3 atoms): 20 s on 16 vCPUs (Intel Xeon).", "PBEsol relaxations along the path, in VASP (3 atoms): 185 s on 16 vCPUs (AMD EPYC).", "RPBE relaxation of the crystal, in VASP (3 atoms): 33 s on 16 vCPUs (AMD EPYC).", "RPBE relaxations along the path, in VASP (3 atoms): 92 s on 16 vCPUs (AMD EPYC)."]}